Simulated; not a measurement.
{"series": "Single impacts of Kr on bare Si(100), with buckled dimers (p(2×2)), along the normal, aimed at point 1 of an evenly scattered sequence", "what_changes": "the impact's energy", "about": "These values are gathered from the members' own records, and the series may have further members that aren't given here. A pair of members is compared in the methods that have both. The methods disagree on it if two put it in opposite orders, each by more than any stated margin, and it's otherwise too close to tell if one is within that margin. Signs are counted likewise. A percentage is null where the mean size is within the margin. Agreement between methods doesn't show that they're right.", "quantities": [{"quantity": "the share of its energy that the projectile takes away, in %", "methods_and_checks": ["Each value is from one trajectory of a neutral atom into a slab at rest, by Born–Oppenheimer dynamics in VASP in the functional that is named. It hasn't been checked against measurements. The periodic cells are small, which can change what leaves and the damage. Such cells were tested against much larger ones with Ar, on a learned potential. Where either cell lost an atom off its top, both lost as many in about 70%. The counts of broken bonds differed by 28% of their mean. Bonds are judged by distance."], "members": [{"member": "25 eV", "note": "In r²SCAN: The Kr is reflected, and keeps 3.45 eV (13.8% of its energy). Nothing else leaves within 483 fs. Once relaxed, atoms of the slab that have moved by over 1 Å: 4 Si (the deepest began 3.0 Å beneath the host's top), of which 1 took a like atom's place. The furthest move is 2.02 Å. Bonds between its remaining atoms that are broken: 5 Si–Si. New ones: 9 Si–Si (2.31 to 2.56 Å). Its own record lists a doubt.", "r²SCAN": 13.8}, {"member": "50 eV", "note": "In r²SCAN: The Kr is reflected, and keeps 1.39 eV (2.8% of its energy). Nothing else leaves within 726 fs. Once relaxed, atoms of the slab that have moved by over 1 Å: 15 Si (the deepest began 5.5 Å beneath the host's top), of which 1 took a like atom's place. The furthest move is 6.20 Å. Bonds between its remaining atoms that are broken: 18 Si–Si. New ones: 25 Si–Si (2.24 to 2.69 Å). Its own record lists a doubt.", "r²SCAN": 2.8}]}, {"quantity": "the projectile's greatest depth beneath the host's highest atom, in Å", "methods_and_checks": ["Each value is from one trajectory of a neutral atom into a slab at rest, by Born–Oppenheimer dynamics in VASP in the functional that is named. It hasn't been checked against measurements."], "members": [{"member": "25 eV", "note": "Its own record lists a doubt.", "r²SCAN": 1.96}, {"member": "50 eV", "note": "Its own record lists a doubt.", "r²SCAN": 4.65}]}, {"quantity": "the greatest kinetic energy of any of the slab's atoms, in eV", "methods_and_checks": ["Each value is from one trajectory of a neutral atom into a slab at rest, by Born–Oppenheimer dynamics in VASP in the functional that is named. It hasn't been checked against measurements."], "members": [{"member": "25 eV", "note": "Its own record lists a doubt.", "r²SCAN": 2.81}, {"member": "50 eV", "note": "Its own record lists a doubt.", "r²SCAN": 10.05}]}, {"quantity": "the potential energy at the step with the greatest force on the projectile, in eV", "methods_and_checks": ["Single points in VASP on structures from one r²SCAN trajectory for each member, counted from the slab at rest and the projectile far away. All the methods share those structures, and what an impact leaves is partly chance, so their agreement doesn't make a jump between members a trend. No such energy has been checked against a measurement."], "members": [{"member": "25 eV", "note": "Its own record lists a doubt.", "r²SCAN": 7.63, "r²SCAN+rVV10": 7.43, "PBEsol": 6.82, "RPBE": 8.08}, {"member": "50 eV", "note": "Its own record lists a doubt.", "r²SCAN": 12.73, "r²SCAN+rVV10": 12.52, "PBEsol": 11.69, "RPBE": 13.17}], "agreement": {"margin": 0.2, "all methods": {"on_each_member's_sign": {"agree": 2, "disagree": 0}, "on_each_pair's_order": {"agree": 1, "disagree": 0}}, "r²SCAN+rVV10 against r²SCAN": {"on_each_member's_sign": {"agree": 2, "disagree": 0}, "on_each_pair's_order": {"agree": 1, "disagree": 0}, "mean_difference": -0.205, "mean_absolute_difference_as_percent_of_the_mean_size": 2.0, "mean_absolute_difference_in_changes_between_members_as_percent_of_their_mean_size": 0.2}, "PBEsol against r²SCAN": {"on_each_member's_sign": {"agree": 2, "disagree": 0}, "on_each_pair's_order": {"agree": 1, "disagree": 0}, "mean_difference": -0.925, "mean_absolute_difference_as_percent_of_the_mean_size": 9.1, "mean_absolute_difference_in_changes_between_members_as_percent_of_their_mean_size": 4.5}, "RPBE against r²SCAN": {"on_each_member's_sign": {"agree": 2, "disagree": 0}, "on_each_pair's_order": {"agree": 1, "disagree": 0}, "mean_difference": 0.445, "mean_absolute_difference_as_percent_of_the_mean_size": 4.4, "mean_absolute_difference_in_changes_between_members_as_percent_of_their_mean_size": 0.2}}}, {"quantity": "the lasting energy of the relaxed slab and of all that left it, in eV", "methods_and_checks": ["Single points in VASP on structures from one r²SCAN trajectory for each member, counted from the slab at rest and the projectile far away. All the methods share those structures, and what an impact leaves is partly chance, so their agreement doesn't make a jump between members a trend. No such energy has been checked against a measurement. The periodic cells are small, which can change what leaves and the damage. Such cells were tested against much larger ones with Ar, on a learned potential. Where either cell lost an atom off its top, both lost as many in about 70%. The counts of broken bonds differed by 28% of their mean. Bonds are judged by distance."], "members": [{"member": "25 eV", "note": "One k-point couples the damage to its periodic images, so each method's value includes +0.74 eV, by which a shifted 2×2 mesh changes r²SCAN's on the same structures. Its own record lists a doubt.", "r²SCAN": 2.16, "r²SCAN+rVV10": 2.09, "PBEsol": 1.49, "RPBE": 2.04}, {"member": "50 eV", "note": "One k-point couples the damage to its periodic images, so each method's value includes +1.63 eV, by which a shifted 2×2 mesh changes r²SCAN's on the same structures. Its own record lists a doubt.", "r²SCAN": 9.2, "r²SCAN+rVV10": 9.03, "PBEsol": 6.82, "RPBE": 8.22}], "agreement": {"margin": 0.3, "all methods": {"on_each_member's_sign": {"agree": 2, "disagree": 0}, "on_each_pair's_order": {"agree": 1, "disagree": 0}}, "r²SCAN+rVV10 against r²SCAN": {"on_each_member's_sign": {"agree": 2, "disagree": 0}, "on_each_pair's_order": {"agree": 1, "disagree": 0}, "mean_difference": -0.12, "mean_absolute_difference_as_percent_of_the_mean_size": 2.1, "mean_absolute_difference_in_changes_between_members_as_percent_of_their_mean_size": 1.4}, "PBEsol against r²SCAN": {"on_each_member's_sign": {"agree": 2, "disagree": 0}, "on_each_pair's_order": {"agree": 1, "disagree": 0}, "mean_difference": -1.52, "mean_absolute_difference_as_percent_of_the_mean_size": 26.8, "mean_absolute_difference_in_changes_between_members_as_percent_of_their_mean_size": 24.3}, "RPBE against r²SCAN": {"on_each_member's_sign": {"agree": 2, "disagree": 0}, "on_each_pair's_order": {"agree": 1, "disagree": 0}, "mean_difference": -0.55, "mean_absolute_difference_as_percent_of_the_mean_size": 9.7, "mean_absolute_difference_in_changes_between_members_as_percent_of_their_mean_size": 12.2}}}]}